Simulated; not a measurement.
{"formula": "Gd5Pd2O12", "space_group": "C2/m", "property": "orbital make-up of the electronic states", "method": {"name": "r²SCAN, with Löwdin's projections of the states", "program": "our DFT code", "known_error": "In our tests on 61 crystals, our DFT code and VASP agreed within 0.05 eV on a centre and 1 point on a share nine times in ten, but another choice of orbitals often changes a share by 10 to 60% of itself, and typically moves a centre by 0.1 eV, or by 0.3 for an early metal's d and 0.7 for a metal's p."}, "notes": ["Our DFT code projects the states on free atoms' orbitals, made orthogonal by Löwdin's method, and our own script averages over energy, so counts and shares are approximate.", "A shell's centre is the mean energy of the middle 80% of its filled states, over all its element's atoms, and its marks are the means around their 10% and 90% points. Its count includes its share of the bonds, so a formally empty shell has one too.", "What a shell has below the lowest energy that is counted, as in the 2s bands of N, O and F, is left out, so its count can be short.", "r²SCAN puts Gd's filled 4f states about 3 eV too high, and its empty ones too low.", "Energies are from the Fermi level, and states are counted down to −12 eV. A shell may have gaps between its marks, so its centre is a mean and needn't be a level. Weight in a distant band can pull a mark far out, and the centre too.", "Densities of states are of both spins, and are converged to about 5%, except beside narrow peaks and in dips. Those at the Fermi level are averaged over about 0.1 eV, so beside a steep edge they take in its tail.", "The rest of the states lies in shells that aren't named, such as most elements' outer s, or in no orbital, as between the atoms. Most metals' empty p shells aren't projected on, so their neighbours' counts and shares take in part of that weight.", "The d shell of Gd is wide enough to take in part of the neighbours' states, so its weight in the filled states and at the Fermi level can be too high.", "These states are calculated without spin–orbit coupling, which would split Gd 4f.", "The remaining notes are on the crystal's structure and ground state.", "Without a U, r²SCAN can turn an insulating oxide or halide with moments into a metal.", "r²SCAN can choose the wrong magnetic order in a metal."], "caution": "The crystal's structure or ground state is in some doubt; see the notes after the results.", "structure": {"cell": {"a": 12.531, "b": 5.896, "c": 7.314, "beta": 107.08}, "sites": [["Gd", "2a", 0, 0, 0], ["Gd", "4i", 0.3028, 0, 0.1419], ["Gd", "4i", 0.3068, 0, 0.6657], ["Pd", "4h", 0, 0.2471, 0.5], ["O", "4i", 0.0001, 0, 0.6816], ["O", "4i", 0.4998, 0, 0.3151], ["O", "8j", 0.1525, 0.2492, 0.0741], ["O", "8j", 0.1646, 0.262, 0.5829]], "relaxed_in": "r²SCAN", "starting_structure": "a guess, made by putting other elements into another crystal's structure, and relaxing or resizing it with learned potentials"}, "values": {"filled_shells": {"Gd 5d": {"electrons_per_atom": 1.2, "centre_eV": -2.38, "lower_mark_eV": -4.7, "upper_mark_eV": -0.9}, "Gd 4f": {"electrons_per_atom": 7.1, "centre_eV": -2.28, "lower_mark_eV": -2.7, "upper_mark_eV": -1.6}, "Pd 4d": {"electrons_per_atom": 7.8, "centre_eV": -4.01, "lower_mark_eV": -6.0, "upper_mark_eV": -0.6}, "O 2p": {"electrons_per_atom": 4.8, "centre_eV": -2.15, "lower_mark_eV": -5.0, "upper_mark_eV": -0.5}}, "states_at_the_fermi_level_per_eV_per_atom": 0.47, "mean_states_per_eV_per_atom_in_ranges_from_the_fermi_level": {"−1.5 to 0 eV": 1.07, "−0.3 to 0 eV": 0.7, "0 to 0.3 eV": 0.18, "0 to 1.5 eV": 0.036}, "shares_at_the_fermi_level_percent": {"O 2p": 69, "Pd 4d": 20, "Gd 4f": 5, "Gd 5d": 3, "the rest": 3}, "states_at_the_fermi_level_per_eV_per_atom_of_its_element": {"Gd 5d": 0.045, "Gd 4f": 0.097, "Pd 4d": 0.89, "O 2p": 0.51}}, "ground_state": {"method": "r²SCAN", "program": "our DFT code", "energy_above_hull_meV_per_atom": 26, "magnetic_order": "ferromagnetic", "kind_of_order_is_decided_in_this_method": false}, "notes_on_the_results": {"notes": ["Within 1.5 eV of the Fermi level the density of states, per eV and atom and averaged over about 0.1 eV, is highest (1.33) at −1.10 eV. Within 1.5 eV of the Fermi level it is lowest (0.000) at +1.05 eV.", "The remaining notes are on the crystal's structure and ground state.", "The magnetic order is undecided, since the lowest states are too close to rank with confidence."]}, "run_times": {"this_property": ["Our DFT code, r²SCAN single point with density of states (19 atoms, 245 k-points, 1,690-point k-mesh for the density of states, spin-polarised): 4.6 min on 16 vCPUs (Intel Xeon)."]}}